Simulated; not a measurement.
{"material": "F-43m CdS(110) on P2/c Lu₂WO₆(001)", "family": "junctions of semiconductors and insulators", "design": {"substrate": "Lu2WO6", "film": "CdS F-43m", "fit": 1}, "method": "One abrupt interface between two stoichiometric slabs in vacuum, at 0 K, with the film strained to the substrate. Indices are on the axes of each space group's standard setting. Each crystal was relaxed beforehand in r²SCAN+rVV10 in VASP. The learned potential PET-MAD ranked its faces and endings, and with D3 chose the arrangement, and but for magnetic metals and some other magnets set the film's thinning and inner displacements and each slab's far face, which DFT holds as they are. r²SCAN+rVV10 in our DFT code (PAW, 480 eV, dipole correction) relaxed up to 6 Å on each side of the interface, and the same atoms of each slab alone, for up to three pairs of endings. The values are those of the pair with the highest work of separation less the cost of its two cuts, which is the potential's less what the bare slabs gain in DFT. Band edges are those of the unstrained bulk crystals in HSE06, plus any spin–orbit shift from r²SCAN in VASP, lined up by the atoms' potentials in each slab's middle, and followed to the interface along any field there.", "check_against_measurements": {"summary": "The valence offsets were compared with published measurements on 103 pairs, whatever face was measured, and the conduction offsets on 40, many of them derived from measured gaps. They were 0.91 and 0.93 eV off (root mean square). Half of the valence offsets were within 0.38 eV, but 19 missed by over 1 eV, and the worst by 3.9 eV. Sorted afterwards, those with a face that is said to be made neutral by a partly filled plane, or with a warning of a field, did no better than predicting no change, and those with a gap of over 6 eV were about 1.2 eV off. The work and the dipole are unchecked. About a fifth of the library was added after this comparison: most of its magnets, ordered alloys and semimetals, every crystal of over 24 atoms, and those with Pr, Nd or a noble gas.", "properties": {"valence offset": {"bar": "missed, with a mean error in a change of 0.92 eV, against a bar of 0.35 and 1.76 for predicting no change", "least_change_taken_as_resolved": "0.95 eV"}, "conduction offset": {"bar": "missed, with a mean error in a change of 0.70 eV, against a bar of 0.35 and 1.42 for predicting no change", "least_change_taken_as_resolved": "0.95 eV"}}}, "known_limit": "Where our DFT code holds a lanthanide's 4f shell in the core, it uses pslibrary's PAW files with an added f projector. That projector was set by agreement with VASP, so a repeat in VASP isn't wholly independent. Our DFT code often warns that a k-mesh, which is shifted off Γ, lacks the crystal's symmetry. For 107 bulk crystals with that warning, the HSE06 gaps were within 0.1 eV of VASP's. Its effect on the slabs is untested.", "warnings": ["The 4f electrons of Lu are held in the core, as for a trivalent atom, by pslibrary's PAW files with an added f projector that was set by agreement with VASP.", "Only those faces of Lu₂WO₆ that have small cells were tried, so it may have one of lower energy.", "Nothing tests how far the two crystals would react in time, or whether this interface could be grown. Other faces, endings or oxygen contents can give very different values."], "caution": "Some of these results are doubtful; see the notes after them.", "substrate": {"formula": "Lu2WO6", "space_group": "P2/c", "lattice_lengths_A": [7.454, 5.209, 11.105], "face": "(001)", "cells_in_the_ending": 1, "outer_planes_before_relaxing": "LuO₂, WO₂ at 0.6 Å, Lu₂O₂ at 2.0 Å, O₂ at 2.4 Å", "on_the_relaxed_bare_face": "each element's outermost atom lies at a depth of 0.0 Å for O, 0.3 Å for Lu and 0.7 Å for W", "hse06_gap_eV": 4.74, "r2scan_rvv10_gap_without_spin_orbit_coupling_eV": 3.73, "spin_orbit_coupling_included": true, "bare_ionisation_energy_eV": 7.8, "bare_electron_affinity_eV": 3.06}, "film": {"formula": "CdS", "space_group": "F-43m", "lattice_lengths_A": [5.862, 5.862, 5.862], "face": "(110)", "cells_in_the_ending": 1, "outer_planes_before_relaxing": "CdS, CdS at 2.1 Å", "on_the_relaxed_bare_face": "each element's outermost atom lies at a depth of 0.0 Å for S and 0.6 Å for Cd", "note": "The lattice lengths are the unstrained crystal's, and the bare levels the strained film's.", "hse06_gap_eV": 2.11, "r2scan_rvv10_gap_without_spin_orbit_coupling_eV": 1.5, "spin_orbit_coupling_included": true, "bare_ionisation_energy_eV": 6.69, "bare_electron_affinity_eV": 4.58}, "fit": "3 cells of CdS(110) on 2 of Lu₂WO₆(001), with [1-1-2] along [100], in 77.7 Å² and 210 atoms; the film is strained by +3.8% and +2.6% in the plane and −3.2% along its normal", "values": {"valence_offset_eV": 1.87, "conduction_offset_eV": -0.77, "work_of_separation_J_per_m2": 0.84, "shortest_distance_across_A": 2.11, "interface_dipole_eV": 0.76, "alignment": "straddling (type I), with the lower conduction edge in CdS and the higher valence edge in CdS"}, "standard_errors": {"work_of_separation_J_per_m2": 0.06, "valence_offset_eV": 0.13, "conduction_offset_eV": 0.13, "interface_dipole_eV": 0.01, "shortest_distance_across_A": 0.06}, "definitions": {"valence_offset_eV": "The film's valence edge less the substrate's.", "conduction_offset_eV": "The film's conduction edge less the substrate's.", "work_of_separation_J_per_m2": "The energy to part the interface into two relaxed slabs, with the film still strained.", "shortest_distance_across_A": "The shortest distance between an atom of the substrate and one of the film.", "interface_dipole_eV": "How far joining raises the film's levels against the substrate's, from where a common vacuum level puts them.", "standard_errors": "Rough allowances for tied endings, a field in a slab, charge in r²SCAN's bands or a semimetal's gap on the k-mesh. They aren't statistical, and leave out the method's own error."}, "search": ["the learned potential PET-MAD, with D3's dispersion, relaxed 64 placings of 2 pairs of endings, and has a work of separation of 0.80 J/m² for this one", "Lu₂WO₆ ends, before relaxing and in one cell of its face, in LuO₂, WO₂ at 0.6 Å, Lu₂O₂ at 2.0 Å, O₂ at 2.4 Å", "CdS ends, before relaxing and in one cell of its face, in CdS, CdS at 2.1 Å"], "other_endings": ["in the same DFT with Lu₂WO₆ ending in O, LuO at 1.3 Å, WO₂ at 1.7 Å, Lu₂O₂ at 3.1 Å (the cut goes through a plane of LuO₂, and leaves it partly filled, with O), which ranks 0.05 J/m² behind: valence offset +2.13 eV, conduction offset −0.50 eV, dipole +0.74 eV and work of separation 0.72 J/m², with a bare ionisation energy of 8.09 eV for Lu₂WO₆ and Cd–O nearest across (its joined cell's furthest atom, of Cd, moved 0.87 Å)", "another pair of endings ties with the first, in this ranking or in the potential's alone, so its values could have come first"], "bonding": "shortest distance across 2.11 Å (Cd–O, the film's atom first); contacts within 1.17 times their covalent radii and 0.7 Å of both atoms' shortest: Cd–O 2.6 per nm² at 2.11–2.16 Å, S–Lu 2.6 per nm² at 2.69–2.79 Å, S–W 1.3 per nm² at 2.71 Å, Cd–Lu 1.3 per nm² at 3.43 Å", "structure": {"cell_A": [[0.0, 7.454, 0.0], [-10.417, 0.0, 0.0], [0.0, 0.0, 56.0]], "symbols": "O O Lu O W O O O Lu Lu O O W O O Lu O O O O Lu O W O O O Lu Lu O O W O O Lu O O O O Lu O W O O O Lu Lu O O W O O Lu O O O O Lu O W O O O Lu Lu O O W O O Lu O O O O Lu O W O O O Lu Lu O O W O O Lu O O O O Lu O W O O O Lu Lu O O W O O Lu O O O O Lu O W O O O Lu Lu O O W O O Lu O O O O Lu O W O O O Lu Lu O O W O O Lu O O Cd S Cd S Cd S Cd S Cd S Cd S Cd S Cd S Cd S Cd S Cd S Cd S Cd S Cd S Cd S Cd S Cd S Cd S Cd S Cd S Cd S Cd S Cd S Cd S Cd S Cd S Cd S Cd S Cd S Cd S Cd S Cd S Cd S", "substrate_atoms": 144, "positions_from_the_learned_potential_A": [[-1.51, 3.15, 7.04], [-0.17, 6.75, 6.93], [-3.35, 3.94, 7.17], [-2.87, 6.14, 7.2], [-3.96, 0.18, 7.57], [-4.04, 1.78, 6.79], [-4.93, 4.49, 8.7], [-2.47, 0.7, 8.8], [-1.01, 2.48, 8.92], [-1.29, 6.09, 8.83], [-2.5, 4.09, 9.23], [-4.99, 0.38, 9.15], [-3.96, 4.48, 10.47], [-4.46, 2.71, 10.44], [-2.81, 6.12, 10.53], [-3.53, 0.71, 10.83], [-0.18, 5.59, 10.86], [-1.83, 2.05, 11.14], [-3.39, 4.29, 12.23], [-5.04, 0.74, 12.42], [-1.64, 5.61, 12.52], [-2.41, 0.18, 12.79], [-1.28, 1.84, 12.89], [-0.73, 3.6, 12.89], [-0.19, 5.97, 14.1], [-2.7, 2.25, 14.15], [-4.25, 3.88, 14.36], [-3.97, 0.15, 14.36], [-2.7, 5.51, 14.58], [-0.19, 1.79, 14.62], [-1.28, 5.92, 15.83], [-0.73, 4.16, 15.83], [-2.41, 0.12, 15.93], [-1.64, 2.15, 16.2], [-5.04, 7.02, 16.3], [-3.39, 3.47, 16.49], [-1.82, 5.72, 17.6], [-0.17, 2.17, 17.78], [-3.57, 7.04, 17.89], [-2.8, 1.61, 18.16], [-3.93, 3.27, 18.25], [-4.48, 5.03, 18.25], [-5.02, 7.4, 19.47], [-2.5, 3.68, 19.51], [-0.96, 5.31, 19.73], [-1.24, 1.58, 19.73], [-2.5, 6.94, 19.94], [-5.02, 3.22, 19.99], [-3.93, 7.35, 21.2], [-4.48, 5.59, 21.2], [-2.8, 1.55, 21.29], [-3.57, 3.58, 21.56], [-0.17, 0.99, 21.67], [-1.82, 4.9, 21.85], [-3.39, 7.12, 22.95], [-5.0, 3.7, 23.21], [-1.69, 1.0, 23.26], [-2.38, 3.05, 23.54], [-1.23, 4.71, 23.6], [-0.72, 6.46, 23.65], [-0.25, 1.43, 24.89], [-2.65, 5.09, 24.87], [-4.15, 6.65, 25.23], [-3.82, 3.14, 25.23], [-2.76, 0.96, 25.33], [-0.18, 4.67, 25.4], [-1.21, 1.42, 26.56], [-0.79, 7.11, 26.83], [-2.23, 3.02, 26.76], [-1.57, 5.09, 27.02], [-5.0, 2.41, 27.15], [-3.49, 5.93, 27.18], [-6.72, 3.15, 7.04], [-5.38, 6.75, 6.93], [-8.56, 3.94, 7.17], [-8.08, 6.14, 7.2], [-9.17, 0.18, 7.57], [-9.25, 1.78, 6.79], [-10.14, 4.49, 8.7], [-7.68, 0.7, 8.8], [-6.22, 2.48, 8.92], [-6.5, 6.09, 8.83], [-7.71, 4.09, 9.23], [-10.2, 0.38, 9.15], [-9.17, 4.48, 10.47], [-9.67, 2.71, 10.44], [-8.02, 6.12, 10.53], [-8.74, 0.71, 10.83], [-5.39, 5.59, 10.86], [-7.04, 2.05, 11.14], [-8.59, 4.29, 12.23], [-10.25, 0.74, 12.42], [-6.85, 5.61, 12.52], [-7.62, 0.18, 12.79], [-6.49, 1.84, 12.89], [-5.94, 3.6, 12.89], [-5.39, 5.97, 14.1], [-7.91, 2.25, 14.15], [-9.46, 3.88, 14.36], [-9.17, 0.15, 14.36], [-7.91, 5.51, 14.58], [-5.39, 1.79, 14.62], [-6.49, 5.92, 15.83], [-5.94, 4.16, 15.83], [-7.62, 0.12, 15.93], [-6.85, 2.15, 16.2], [-10.25, 7.02, 16.3], [-8.59, 3.47, 16.49], [-7.03, 5.72, 17.6], [-5.37, 2.17, 17.78], [-8.78, 7.04, 17.89], [-8.01, 1.61, 18.16], [-9.14, 3.27, 18.25], [-9.69, 5.03, 18.25], [-10.23, 7.4, 19.47], [-7.71, 3.68, 19.51], [-6.17, 5.31, 19.73], [-6.45, 1.58, 19.73], [-7.71, 6.94, 19.94], [-10.23, 3.22, 19.99], [-9.14, 7.35, 21.2], [-9.69, 5.59, 21.2], [-8.01, 1.55, 21.29], [-8.78, 3.58, 21.56], [-5.37, 0.99, 21.67], [-7.03, 4.9, 21.85], [-8.6, 7.12, 22.95], [-10.22, 3.6, 23.2], [-6.91, 1.01, 23.21], [-7.59, 3.06, 23.54], [-6.46, 4.74, 23.61], [-5.93, 6.5, 23.69], [-5.4, 1.57, 24.76], [-7.9, 5.09, 24.87], [-9.42, 6.72, 25.2], [-9.1, 3.05, 25.21], [-7.93, 1.0, 25.25], [-5.41, 4.7, 25.43], [-6.34, 1.56, 26.34], [-5.98, 7.28, 26.78], [-7.49, 2.99, 26.8], [-6.9, 5.13, 26.99], [-10.17, 2.22, 27.16], [-8.68, 6.19, 27.1], [-5.44, 0.96, 48.61], [-6.53, 6.28, 49.21], [-5.66, 5.03, 47.22], [-3.09, 5.1, 47.09], [-5.67, 1.31, 45.06], [-6.57, 6.35, 45.14], [-5.69, 5.06, 43.12], [-3.12, 5.13, 43.11], [-5.69, 1.34, 41.11], [-6.59, 6.37, 41.11], [-5.69, 5.06, 39.1], [-3.12, 5.13, 39.1], [-5.69, 1.34, 37.1], [-6.59, 6.37, 37.1], [-5.69, 5.06, 35.09], [-3.12, 5.13, 35.09], [-5.8, 1.35, 32.97], [-6.63, 6.39, 33.2], [-5.89, 4.7, 31.48], [-3.31, 5.12, 31.26], [-4.46, 7.02, 28.78], [-6.58, 6.03, 29.48], [-8.91, 5.93, 48.61], [-10.0, 3.8, 49.21], [-9.13, 2.54, 47.22], [-6.57, 2.62, 47.09], [-9.14, 6.28, 45.06], [-10.04, 3.86, 45.14], [-9.17, 2.58, 43.12], [-6.59, 2.64, 43.11], [-9.17, 6.31, 41.11], [-10.07, 3.89, 41.11], [-9.17, 2.58, 39.1], [-6.59, 2.64, 39.1], [-9.17, 6.31, 37.1], [-10.07, 3.89, 37.1], [-9.17, 2.58, 35.09], [-6.59, 2.64, 35.09], [-9.16, 6.31, 33.09], [-10.05, 3.91, 33.07], [-9.14, 2.86, 30.87], [-6.64, 2.43, 30.88], [-9.16, 6.58, 29.13], [-0.17, 4.38, 29.31], [-1.96, 3.45, 48.61], [-3.06, 1.31, 49.21], [-2.19, 0.06, 47.22], [-10.04, 0.13, 47.09], [-2.19, 3.79, 45.06], [-3.09, 1.38, 45.14], [-2.22, 0.09, 43.12], [-10.07, 0.16, 43.11], [-2.22, 3.82, 41.11], [-3.12, 1.4, 41.11], [-2.22, 0.09, 39.1], [-10.07, 0.16, 39.1], [-2.22, 3.82, 37.1], [-3.12, 1.4, 37.1], [-2.22, 0.09, 35.09], [-10.07, 0.16, 35.09], [-2.18, 3.74, 33.19], [-3.14, 1.35, 33.01], [-1.97, 7.34, 31.22], [-9.92, 0.35, 31.14], [-2.41, 3.33, 29.84], [-2.49, 1.07, 28.96]], "relaxed_positions_A": [[-1.51, 3.15, 7.04], [-0.17, 6.75, 6.93], [-3.35, 3.94, 7.17], [-2.87, 6.14, 7.2], [-3.96, 0.18, 7.57], [-4.04, 1.78, 6.79], [-4.93, 4.49, 8.7], [-2.47, 0.7, 8.8], [-1.01, 2.48, 8.92], [-1.29, 6.09, 8.83], [-2.5, 4.09, 9.23], [-4.99, 0.38, 9.15], [-3.96, 4.48, 10.47], [-4.46, 2.71, 10.44], [-2.81, 6.12, 10.53], [-3.53, 0.71, 10.83], [-0.18, 5.59, 10.86], [-1.83, 2.05, 11.14], [-3.39, 4.29, 12.23], [-5.04, 0.74, 12.42], [-1.64, 5.61, 12.52], [-2.41, 0.18, 12.79], [-1.28, 1.84, 12.89], [-0.73, 3.6, 12.89], [-0.19, 5.97, 14.1], [-2.7, 2.25, 14.15], [-4.25, 3.88, 14.36], [-3.97, 0.15, 14.36], [-2.7, 5.51, 14.58], [-0.19, 1.79, 14.62], [-1.28, 5.92, 15.83], [-0.73, 4.16, 15.83], [-2.41, 0.12, 15.93], [-1.64, 2.15, 16.2], [-5.04, 7.02, 16.3], [-3.39, 3.47, 16.49], [-1.82, 5.72, 17.6], [-0.17, 2.17, 17.78], [-3.57, 7.04, 17.89], [-2.8, 1.61, 18.16], [-3.93, 3.27, 18.25], [-4.48, 5.03, 18.25], [-5.02, 7.4, 19.47], [-2.5, 3.68, 19.51], [-0.96, 5.31, 19.73], [-1.24, 1.58, 19.73], [-2.5, 6.94, 19.94], [-5.02, 3.22, 19.99], [-3.93, 7.35, 21.2], [-4.48, 5.59, 21.2], [-2.8, 1.55, 21.29], [-3.57, 3.58, 21.56], [-0.17, 0.99, 21.67], [-1.82, 4.9, 21.85], [-3.39, 7.12, 22.95], [-4.98, 3.7, 23.2], [-1.69, 1.0, 23.25], [-2.38, 3.04, 23.52], [-1.23, 4.69, 23.6], [-0.74, 6.46, 23.65], [-0.25, 1.42, 24.84], [-2.66, 5.07, 24.86], [-4.15, 6.63, 25.19], [-3.83, 3.13, 25.2], [-2.76, 0.95, 25.29], [-0.17, 4.66, 25.37], [-1.22, 1.41, 26.52], [-0.78, 7.08, 26.76], [-2.23, 3.03, 26.7], [-1.59, 5.09, 26.95], [-4.98, 2.38, 27.09], [-3.48, 5.93, 27.13], [-6.72, 3.15, 7.04], [-5.38, 6.75, 6.93], [-8.56, 3.94, 7.17], [-8.08, 6.14, 7.2], [-9.17, 0.18, 7.57], [-9.25, 1.78, 6.79], [-10.14, 4.49, 8.7], [-7.68, 0.7, 8.8], [-6.22, 2.48, 8.92], [-6.5, 6.09, 8.83], [-7.71, 4.09, 9.23], [-10.2, 0.38, 9.15], [-9.17, 4.48, 10.47], [-9.67, 2.71, 10.44], [-8.02, 6.12, 10.53], [-8.74, 0.71, 10.83], [-5.39, 5.59, 10.86], [-7.04, 2.05, 11.14], [-8.59, 4.29, 12.23], [-10.25, 0.74, 12.42], [-6.85, 5.61, 12.52], [-7.62, 0.18, 12.79], [-6.49, 1.84, 12.89], [-5.94, 3.6, 12.89], [-5.39, 5.97, 14.1], [-7.91, 2.25, 14.15], [-9.46, 3.88, 14.36], [-9.17, 0.15, 14.36], [-7.91, 5.51, 14.58], [-5.39, 1.79, 14.62], [-6.49, 5.92, 15.83], [-5.94, 4.16, 15.83], [-7.62, 0.12, 15.93], [-6.85, 2.15, 16.2], [-10.25, 7.02, 16.3], [-8.59, 3.47, 16.49], [-7.03, 5.72, 17.6], [-5.37, 2.17, 17.78], [-8.78, 7.04, 17.89], [-8.01, 1.61, 18.16], [-9.14, 3.27, 18.25], [-9.69, 5.03, 18.25], [-10.23, 7.4, 19.47], [-7.71, 3.68, 19.51], [-6.17, 5.31, 19.73], [-6.45, 1.58, 19.73], [-7.71, 6.94, 19.94], [-10.23, 3.22, 19.99], [-9.14, 7.35, 21.2], [-9.69, 5.59, 21.2], [-8.01, 1.55, 21.29], [-8.78, 3.58, 21.56], [-5.37, 0.99, 21.67], [-7.03, 4.9, 21.85], [-8.6, 7.12, 22.95], [-10.21, 3.6, 23.18], [-6.92, 1.01, 23.19], [-7.59, 3.06, 23.52], [-6.46, 4.73, 23.61], [-5.94, 6.5, 23.69], [-5.42, 1.58, 24.72], [-7.91, 5.09, 24.86], [-9.43, 6.73, 25.17], [-9.11, 3.03, 25.18], [-7.93, 0.99, 25.21], [-5.41, 4.7, 25.4], [-6.35, 1.54, 26.3], [-5.96, 7.25, 26.71], [-7.49, 3.0, 26.72], [-6.92, 5.14, 26.92], [-10.17, 2.19, 27.1], [-8.67, 6.23, 27.05], [-5.44, 0.94, 48.59], [-6.53, 6.26, 49.19], [-5.66, 5.01, 47.2], [-3.1, 5.08, 47.07], [-5.67, 1.29, 45.04], [-6.57, 6.33, 45.12], [-5.7, 5.04, 43.1], [-3.12, 5.11, 43.1], [-5.7, 1.32, 41.09], [-6.6, 6.35, 41.09], [-5.7, 5.04, 39.08], [-3.12, 5.11, 39.08], [-5.7, 1.32, 37.08], [-6.6, 6.35, 37.08], [-5.7, 5.04, 35.07], [-3.12, 5.11, 35.07], [-5.8, 1.33, 32.96], [-6.63, 6.36, 33.17], [-5.9, 4.69, 31.41], [-3.31, 5.1, 31.25], [-4.45, 7.0, 28.73], [-6.58, 6.04, 29.43], [-8.91, 5.91, 48.59], [-10.0, 3.78, 49.19], [-9.13, 2.52, 47.2], [-6.57, 2.6, 47.07], [-9.14, 6.26, 45.04], [-10.04, 3.84, 45.12], [-9.17, 2.56, 43.1], [-6.6, 2.62, 43.1], [-9.17, 6.29, 41.09], [-10.07, 3.87, 41.09], [-9.17, 2.56, 39.08], [-6.6, 2.62, 39.08], [-9.17, 6.29, 37.08], [-10.07, 3.87, 37.08], [-9.17, 2.56, 35.07], [-6.6, 2.62, 35.07], [-9.16, 6.31, 33.07], [-10.05, 3.9, 33.06], [-9.16, 2.85, 30.85], [-6.66, 2.41, 30.86], [-9.18, 6.59, 29.07], [-0.17, 4.37, 29.24], [-1.97, 3.43, 48.59], [-3.06, 1.29, 49.19], [-2.19, 0.04, 47.2], [-10.04, 0.11, 47.07], [-2.2, 3.77, 45.04], [-3.1, 1.36, 45.12], [-2.22, 0.07, 43.1], [-10.07, 0.14, 43.1], [-2.22, 3.8, 41.09], [-3.12, 1.38, 41.09], [-2.22, 0.07, 39.08], [-10.07, 0.14, 39.08], [-2.22, 3.8, 37.08], [-3.12, 1.38, 37.08], [-2.22, 0.07, 35.07], [-10.07, 0.14, 35.07], [-2.18, 3.73, 33.17], [-3.14, 1.34, 32.98], [-1.98, 7.33, 31.18], [-9.93, 0.34, 31.1], [-2.42, 3.34, 29.78], [-2.48, 1.07, 28.9]], "largest_force_eV_per_A": 0.036}, "notes_on_the_results": {"warnings": ["The joined cell has rearranged, moving an atom of Cd in CdS by 2.2 Å, and another search could end elsewhere."]}, "run_times": ["structure search with the learned potential PET-MAD and D3 (210 atoms): 640 s on 16 vCPUs (AMD EPYC).", "r²SCAN+rVV10 potentials and edges of a bulk crystal in our DFT code (36 atoms): 31 s on 16 vCPUs (AMD EPYC).", "HSE06 band edges of a bulk crystal in our DFT code (36 atoms): 98 s on 60 vCPUs (AMD EPYC).", "r²SCAN+rVV10 potentials and edges of a bulk crystal in our DFT code (2 atoms): 13 s on 16 vCPUs (Intel Xeon).", "HSE06 band edges of a bulk crystal in our DFT code (2 atoms): 7 s on 16 vCPUs (Intel Xeon).", "r²SCAN+rVV10 relaxation of a slab in our DFT code, 4 runs (144 to 210 atoms): 630 to 2,851 s each on 16 vCPUs (AMD EPYC, Intel Xeon).", "r²SCAN+rVV10 single point of a slab in our DFT code, 4 runs (144 to 210 atoms): 226 to 3,826 s each on 16 vCPUs (AMD EPYC, Intel Xeon).", "r²SCAN+rVV10 relaxation of a slab in our DFT code (66 atoms): 28 s on 16 vCPUs (Intel Xeon).", "r²SCAN+rVV10 single point of a slab in our DFT code (66 atoms): 41 s on 16 vCPUs (AMD EPYC)."]}